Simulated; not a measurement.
{"material": "amorphous Si₇₆Al₂₄ oxide", "family": "silicate, aluminate and oxynitride glasses", "design": {"Al": 24, "Mg": 0, "Sr": 0, "La": 0, "Y": 0, "Sc": 0, "Ta": 0, "Ti": 0, "nitrogen": 0}, "nominal_atomic_percent": {"Si": 26.39, "Al": 8.33, "O": 65.28}, "method": "One small cell of this glass, which a learned potential quenched from the melt. r²SCAN in the DFT code relaxed the atoms without spin, in a cell whose volume the potential had set, and HSE06 was run on the result. A gap lies between a cell's highest filled and lowest empty levels at Γ, so tail and defect states count. The formation energy is from the elements' crystals and O₂ and N₂ molecules, with no correction. The quench is many orders of magnitude faster than any real melt's, and the glass has no hydrogen or pores, so a deposited film may be denser or lighter. This composition may crystallise or unmix when it is really melted.", "check_against_measurements": "None of these values has been checked against measurements.", "atoms_in_the_cell": {"Al": 8, "O": 54, "Si": 21}, "shows_crystalline_order": false, "formation_energy_ev_per_atom": -2.951, "r2scan_gap_ev": 4.908, "hse06_gap_ev": 6.02, "relaxation": {"converged": true, "steps": 5, "energy_change_ev": -0.066, "largest_force_left_ev_per_angstrom": 0.025}, "structure_from_the_learned_potential": {"cubic_cell_side_angstrom": 10.667, "positions_angstrom": {"Al": [[1.825, 2.217, 7.797], [7.081, 8.745, 3.188], [4.09, 3.098, 4.67], [3.208, 2.286, 10.416], [6.112, 4.34, 6.377], [2.478, 4.017, 2.513], [2.623, 4.976, 5.8], [9.512, 9.747, 1.318]], "O": [[1.704, 7.481, 0.957], [7.31, 3.742, 9.901], [10.327, 9.573, 5.982], [5.751, 3.151, 7.82], [9.168, 7.247, 6.201], [2.755, 8.792, 2.974], [4.339, 1.879, 5.898], [1.035, 7.008, 3.49], [1.122, 0.823, 7.114], [0.738, 4.513, 2.553], [8.264, 0.527, 8.78], [9.709, 4.918, 7.332], [8.536, 6.654, 0.525], [3.752, 0.343, 3.553], [2.012, 3.032, 1.027], [3.789, 8.909, 5.427], [8.557, 6.866, 8.662], [4.623, 3.322, 10.245], [10.007, 0.28, 0.169], [0.356, 5.221, 5.09], [7.962, 10.154, 2.124], [5.428, 9.075, 3.392], [2.589, 4.007, 4.334], [8.2, 8.975, 4.455], [9.928, 3.634, 0.102], [9.646, 2.993, 5.506], [4.049, 2.787, 2.902], [8.072, 1.981, 1.075], [0.13, 9.113, 2.213], [1.421, 3.701, 6.776], [5.849, 0.522, 7.687], [7.824, 4.508, 1.671], [3.232, 5.392, 1.705], [7.094, 7.133, 2.543], [7.947, 1.198, 6.244], [3.509, 1.799, 8.378], [4.453, 4.498, 5.805], [8.641, 8.991, 10.312], [1.485, 2.715, 9.454], [6.307, 7.672, 9.81], [9.325, 6.009, 3.124], [1.998, 8.956, 7.284], [7.182, 5.593, 6.789], [10.511, 9.681, 8.544], [6.925, 3.342, 5.203], [5.451, 5.428, 8.838], [4.411, 7.783, 7.839], [3.715, 6.815, 10.165], [2.65, 6.595, 6.303], [7.807, 9.376, 6.999], [5.963, 1.117, 2.378], [8.265, 1.656, 3.667], [1.483, 5.219, 10.35], [3.762, 1.043, 0.86]], "Si": [[8.329, 3.48, 0.508], [4.838, 1.755, 7.41], [8.883, 8.803, 5.87], [1.404, 8.15, 2.406], [3.95, 9.405, 3.874], [7.436, 0.229, 7.404], [0.712, 9.938, 7.182], [10.547, 4.145, 6.193], [8.183, 2.341, 5.134], [7.93, 7.511, 9.973], [4.955, 6.962, 9.148], [0.891, 3.725, 10.661], [4.352, 1.253, 2.334], [2.575, 6.192, 0.485], [0.175, 5.654, 3.508], [3.223, 8.041, 6.699], [9.402, 10.3, 9.508], [8.611, 6.141, 7.223], [5.787, 3.928, 9.359], [7.551, 1.112, 2.323], [8.155, 6.072, 2.009]]}}, "structure_relaxed_by_dft": {"cubic_cell_side_angstrom": 10.667, "positions_angstrom": {"Al": [[1.822, 2.213, 7.797], [7.068, 8.72, 3.216], [4.112, 3.115, 4.665], [3.206, 2.299, 10.432], [6.098, 4.363, 6.385], [2.469, 4.01, 2.511], [2.601, 5.002, 5.757], [9.517, 9.735, 1.309]], "O": [[1.708, 7.454, 0.952], [7.287, 3.771, 9.942], [10.339, 9.577, 5.967], [5.757, 3.151, 7.827], [9.178, 7.253, 6.212], [2.754, 8.812, 2.939], [4.36, 1.889, 5.888], [1.098, 6.996, 3.502], [1.087, 0.826, 7.146], [0.734, 4.522, 2.541], [8.266, 0.526, 8.788], [9.73, 4.924, 7.331], [8.532, 6.653, 0.542], [3.755, 0.349, 3.548], [1.996, 3.009, 1.039], [3.765, 8.915, 5.415], [8.551, 6.848, 8.678], [4.585, 3.373, 10.231], [10.023, 0.255, 0.154], [0.396, 5.223, 5.085], [7.976, 10.155, 2.128], [5.422, 9.074, 3.405], [2.592, 3.991, 4.326], [8.208, 8.972, 4.459], [9.925, 3.625, 0.099], [9.608, 3.043, 5.484], [4.075, 2.791, 2.901], [8.074, 1.989, 1.086], [0.093, 9.041, 2.207], [1.407, 3.687, 6.767], [5.854, 0.518, 7.677], [7.87, 4.508, 1.713], [3.232, 5.368, 1.704], [7.083, 7.114, 2.561], [7.961, 1.225, 6.266], [3.509, 1.789, 8.36], [4.442, 4.522, 5.799], [8.63, 8.983, 10.318], [1.494, 2.705, 9.458], [6.298, 7.656, 9.812], [9.354, 6.062, 3.131], [1.999, 8.976, 7.287], [7.214, 5.579, 6.772], [10.483, 9.655, 8.532], [6.879, 3.343, 5.192], [5.463, 5.437, 8.803], [4.402, 7.782, 7.83], [3.72, 6.775, 10.156], [2.637, 6.608, 6.29], [7.828, 9.39, 6.998], [5.97, 1.11, 2.388], [8.245, 1.654, 3.682], [1.486, 5.195, 10.351], [3.78, 1.056, 0.857]], "Si": [[8.331, 3.49, 0.529], [4.842, 1.753, 7.404], [8.899, 8.808, 5.866], [1.41, 8.129, 2.392], [3.937, 9.41, 3.861], [7.444, 0.236, 7.409], [0.696, 9.933, 7.186], [10.548, 4.153, 6.178], [8.153, 2.358, 5.137], [7.919, 7.497, 9.983], [4.946, 6.963, 9.138], [0.892, 3.714, 10.667], [4.359, 1.258, 2.337], [2.579, 6.171, 0.486], [0.199, 5.669, 3.501], [3.209, 8.055, 6.691], [9.39, 10.281, 9.505], [8.628, 6.142, 7.234], [5.772, 3.943, 9.359], [7.552, 1.102, 2.33], [8.172, 6.083, 2.031]]}}, "run_times": ["a learned potential's quench at 7 K/ps in LAMMPS, 4 melts to a run, 4 runs (398 to 403 atoms): 3,784 to 4,998 s each on 4 vCPUs (AMD EPYC).", "a learned potential's quench of 6 small cells in LAMMPS (78 atoms): 248 s on 4 vCPUs (AMD EPYC).", "r²SCAN relaxation, 6 runs (78 to 83 atoms): 22 to 67 s each on 16 vCPUs (AMD EPYC, Intel Xeon).", "r²SCAN single point, 6 runs (78 to 83 atoms): 5 to 18 s each on 16 vCPUs (AMD EPYC, Intel Xeon).", "HSE06 single point, 6 runs (78 to 83 atoms): 11 to 22 s each on 16 vCPUs (AMD EPYC, Intel Xeon)."]}